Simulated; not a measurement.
{"formula": "Ta4Ni3S16", "space_group": "C2/m", "property": "orbital make-up of the electronic states", "method": {"name": "r²SCAN+rVV10, with Löwdin's projections of the states", "program": "our DFT code", "known_error": "In our tests on 61 crystals, our DFT code and VASP agreed within 0.05 eV on a centre and 1 point on a share nine times in ten, but another choice of orbitals often changes a share by 10 to 60% of itself, and typically moves a centre by 0.1 eV, or by 0.3 for an early metal's d and 0.7 for a metal's p."}, "notes": ["Our DFT code projects the states on free atoms' orbitals, made orthogonal by Löwdin's method, and our own script averages over energy, so counts and shares are approximate.", "A shell's centre is the mean energy of the middle 80% of its filled states, over all its element's atoms, and its marks are the means around their 10% and 90% points. Its count includes its share of the bonds, so a formally empty shell has one too.", "Energies are from the Fermi level, and states are counted down to −12 eV, or −17 for Ta 5d and S 3p. A shell may have gaps between its marks, so its centre is a mean and needn't be a level. Weight in a distant band can pull a mark far out, and the centre too.", "Densities of states are of both spins, and are converged to about 5%, except beside narrow peaks and in dips. Those at the Fermi level are averaged over about 0.1 eV, so beside a steep edge they take in its tail.", "The rest of the states lies in shells that aren't named, such as most elements' outer s, or in no orbital, as between the atoms. Most metals' empty p shells aren't projected on, so their neighbours' counts and shares take in part of that weight.", "These states are calculated without spin–orbit coupling, which would split Ta 5d."], "caution": "The crystal's structure or ground state is in some doubt; see the notes after the results.", "values": {"filled_shells": {"Ni 3d": {"electrons_per_atom": 8.5, "centre_eV": -3.01, "lower_mark_eV": -4.9, "upper_mark_eV": -1.6}, "Ta 5d": {"electrons_per_atom": 3.7, "centre_eV": null, "lower_mark_eV": null, "upper_mark_eV": -1.7}, "S 3p": {"electrons_per_atom": 4.4, "centre_eV": -3.62, "lower_mark_eV": -6.1, "upper_mark_eV": -1.3}}, "states_at_the_fermi_level_per_eV_per_atom": 0.17, "mean_states_per_eV_per_atom_in_ranges_from_the_fermi_level": {"−1.5 to 0 eV": 0.37, "−0.3 to 0 eV": 0.14, "0 to 0.3 eV": 0.31, "0 to 1.5 eV": 0.42}, "shares_at_the_fermi_level_percent": {"S 3p": 46, "Ta 5d": 27, "Ni 3d": 21, "the rest": 7}, "states_at_the_fermi_level_per_eV_per_atom_of_its_element": {"Ni 3d": 0.27, "Ta 5d": 0.26, "S 3p": 0.11}}, "structure": {"cell": {"a": 19.066, "b": 3.355, "c": 15.29, "beta": 118.48}, "sites": [["Ni", "2a", 0, 0, 0], ["Ni", "4i", 0.1631, 0, 0.7079], ["Ta", "4i", 0.2822, 0, 0.4136], ["Ta", "4i", 0.4196, 0, 0.1448], ["S", "4i", 0.0151, 0, 0.2619], ["S", "4i", 0.1129, 0, 0.5363], ["S", "4i", 0.1157, 0, 0.9907], ["S", "4i", 0.1831, 0, 0.8678], ["S", "4i", 0.2403, 0, 0.2451], ["S", "4i", 0.3163, 0, 0.6019], ["S", "4i", 0.4256, 0, 0.3131], ["S", "4i", 0.4592, 0, 0.8876]], "relaxed_in": "r²SCAN+rVV10", "starting_structure": "a guess, made by putting other elements into a known structure and scaling its cell"}, "ground_state": {"method": "r²SCAN+rVV10", "program": "our DFT code", "energy_above_hull_meV_per_atom": 61, "magnetic_order": "none"}, "notes_on_the_results": {"notes": ["Part of Ta 5d lies far down, among the s bands, which pull its lower mark down to −11.6 eV, and can pull its centre too, which comes out at −4.54 eV, so neither is given as a value.", "Within 1.5 eV of the Fermi level the density of states, per eV and atom and averaged over about 0.1 eV, is highest (0.75) at −1.45 eV. Within 1.5 eV of the Fermi level it is lowest (0.096) at −0.35 eV.", "The remaining notes are on the crystal's structure and ground state.", "The ground state's bands, in r²SCAN+rVV10, touch or overlap only slightly, and that functional can close a real gap."]}, "run_times": {"this_property": ["Our DFT code, r²SCAN+rVV10 single point with density of states (23 atoms, 11×11×11 k-mesh, 20×20×20 k-mesh for the density of states): 14 min on 16 vCPUs (AMD EPYC)."]}}